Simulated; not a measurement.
{"reaction": "Ti(CH3)Cl3 + SiH2Cl2 → Ti(SiHCl2)(CH3)Cl2 + HCl", "what": "Silylation in the gas: the SiHCl2 of SiH2Cl2 takes the place of Cl on Ti, and that leaves with its H.", "about": "One reaction of two uncharged molecules in the gas. The first is a precursor for atomic layer or chemical vapour deposition, a fragment of one or the product of its earlier exchanges, and the other a co-reactant, etchant, by-product or radical that it may meet. Such reactions run where doses overlap, and are only analogues of those on a surface. The reaction was listed by rule, so the same pair may react faster in another way, and its molecules may never have been made. Each is taken as a monomer, though some, such as BH3 and many of Al's, dimerise. Formulas show which atoms are joined, and no multiple bonds.", "method": {"program": "PySCF 2.15.1, in Gaussian basis sets with density fitting. Elements beyond Kr have scalar-relativistic core potentials, and lighter ones no relativity.", "search": "The learned potential OrbMol-v2 searched each molecule's shapes, conformers and spins. It sought the path from random guesses with the bonds half made, and by drawing the free molecules together, and followed each saddle down on both sides. Isomers of one complex are taken to interconvert freely.", "structures": "The lowest few forms of each molecule and the lowest path's saddles were relaxed in ωB97X-D3(BJ), in def2-TZVP with def2-SVP on C and H. So were that path's intermediates, and the reactants' complex and the deepest one where the potential binds them by over 34 kJ/mol, in one whole spin. That functional also gave the harmonic vibrations (by finite differences), the dipoles, the Mayer bond orders and the Hirshfeld charges, whose free atoms are spherical, spin-restricted Hartree–Fock ones.", "energies": "Single points on those structures in def2-TZVPD, with no counterpoise correction. ωB97M-V is the main method, and each molecule has the spin that is lowest in it. Open shells are unrestricted, and so is a singlet saddle, pair's complex or molecule with a partly filled d shell, where ωB97X-D3(BJ) finds that lower. Those states were tested for stability only in that functional, from which the others start. The d⁰ molecules of Cr, Ru and Os were tested too, unless a doubt says otherwise, but are taken as open shells only where all four functionals prefer that by 8 kJ/mol or more, since exact exchange favours it. Other singlet molecules are restricted and untested. r²SCAN has no exact exchange, and usually puts barriers too low. Spin–orbit coupling is left out, but for the levels of free O, OH and halogen atoms, which are from separate first-order PBE0 runs in our DFT code.", "CCSD(T)": "On restricted Hartree–Fock orbitals with a frozen core, in def2-TZVPP, plus MP2's change on going to def2-QZVPP. It isn't extrapolated to a complete basis. Transition metals' outer s and p shells, and the d shells of Ga to Br and In to I, are correlated in these valence bases with no counterpoise correction, which overbinds their saddles and complexes (by up to 26 kJ/mol, or 39%, in a few tests in MP2).", "thermal_terms": "Ideal gases at 1 bar, of rigid rotors with unscaled harmonic vibrations, each in one conformer. The entropy of modes under about 100 cm⁻¹ is damped by Grimme's formula. All the methods share these terms.", "rates": "Transition-state theory from the free reactants over each saddle, with Eckart's tunnelling. That is in series with their meeting, as hard spheres 5 Å across, and with the products' parting, by detailed balance with such a meeting (or for a single product, with its falling apart at kT/h). They're forward rates, in the limit of high pressure, with any complex in a steady state. An error of 10 kJ/mol changes one eightfold at 300 °C. The shared entropies' error can be tenfold too, and isn't in the spread."}, "known_errors": ["Against measurements on small molecules, ωB97M-V missed three of our five marks. Its reaction enthalpies are off by 7 kJ/mol on average (8%) in 27 cases with no transition metal, which passed, and by 20 (24%) in 14 with one, which missed. Its 16 rates of abstraction are off threefold on average, which passed. Its 12 other rates are off twentyfold, and their changes between like cases by 106%, which missed. The worst are its only two of transition metals: Ti(NMe2)4 with NH3 is ten million times too slow, for no known reason, and Fe(CO)4 with H2, which changes spin, 20,000 times too fast. Its 20 activation energies are off by 7 kJ/mol (42%), which missed. In that order CCSD(T), which lacks that Ti case, is off by 6%, 16%, elevenfold, eightfold and 21%. Four more cases have no calculated rate. Nearly all the rates are of silanes and germanes, and none is of Mo, W, Ru, Rh or Ir, nor of an exchange between centres, a silylation, an addition to an oxo or a transfer of O.", "In 47 random cases with a rate, most of them small, a separate search from other random starts gave one over ten times higher in 1 (2%), by 300,000 times, and over ten times lower in 2.", "DFT refines only the potential's lowest saddle for a stage, unless that fails. "], "molecules": {"Ti(CH3)Cl3": {"spin": "singlet", "reacting_bonds": ["Ti–Cl 2.17 Å, order 1.15"], "dipole_D": 1.74, "symmetry_number": 3}, "SiH2Cl2": {"spin": "singlet", "reacting_bonds": ["H–Si 1.47 Å, order 0.94"], "dipole_D": 1.23, "symmetry_number": 2}, "Ti(SiHCl2)(CH3)Cl2": {"spin": "singlet", "reacting_bonds": ["Ti–Si 2.53 Å, order 0.91"], "dipole_D": 1.56, "symmetry_number": 1}, "HCl": {"spin": "singlet", "reacting_bonds": ["H–Cl 1.28 Å, order 0.99"], "dipole_D": 1.26, "symmetry_number": 1}}, "reaction_enthalpy_at_298_K_kJ_mol": {"ωB97M-V": 176.6, "PW6B95-D3(BJ)": 176.7, "PBE0-D3(BJ)": 172.4, "r²SCAN-D4": 189.8, "CCSD(T)": 184.8, "range": "17.4 kJ/mol, 10% of their mean size", "signs": "agree"}, "of_which_zero_point_kJ_mol": -9.2, "reaction_entropy_at_298_K_J_mol_K": -0.3, "ωB97M-V_reaction_free_energy_at_1_bar_kJ_mol": {"100 °C": 178.0, "200 °C": 179.9, "300 °C": 181.9, "400 °C": 184.1}, "paths": [{"whole_spin": "singlet", "tries": 192, "path": "The lowest found. A lower one may exist.", "stages": [{"saddle_between": "the reactants' complex and the products' complex, by descents in DFT", "imaginary_mode_cm-1": "426i", "enthalpy_over_the_free_reactants_at_298_K_kJ_mol": {"ωB97M-V": 189.3, "PW6B95-D3(BJ)": 178.9, "PBE0-D3(BJ)": 165.8, "r²SCAN-D4": 177.5, "CCSD(T)": 189.0, "range": "23.5 kJ/mol, 13% of their mean size", "signs": "agree"}, "of_which_zero_point_kJ_mol": -1.3, "entropy_at_298_K_J_mol_K": -172.4, "parting": ["Ti–Cl 2.47 Å, order 0.60", "H–Si 2.02 Å, order 0.13"], "forming": ["Ti–Si 2.60 Å, order 0.75", "H–Cl 1.41 Å, order 0.59"], "other_bonds_between_the_two": ["Ti–H 2.00 Å, order 0.16", "C–Si 2.57 Å, order 0.18"], "charge_on_the_first_reactants_atoms_e": -0.01, "structure_Å": "Ti 0.00 0.00 0.00; C -0.47 -0.05 -2.01; H -1.54 -0.06 -2.25; H 0.11 -0.65 -2.74; H -0.10 1.00 -2.07; Cl -1.63 1.32 0.62; Cl 0.21 -1.14 2.18; Cl 2.10 0.62 -0.12; Cl -1.34 -3.83 0.40; Si -0.62 -2.36 -0.89; H -0.30 -1.71 1.00; H -1.55 -2.46 -2.03; Cl 1.26 -2.96 -1.46"}], "lowest_complexes_found": [{"what": "the products' complex", "enthalpy_over_the_free_reactants_at_298_K_kJ_mol": {"ωB97M-V": 145.6, "PW6B95-D3(BJ)": 145.8, "PBE0-D3(BJ)": 137.2, "r²SCAN-D4": 158.5, "range": "21.3 kJ/mol, 15% of their mean size", "signs": "agree"}, "entropy_at_298_K_J_mol_K": -158.6, "parting": ["Ti–Cl 2.57 Å, order 0.44", "H–Si 2.78 Å, order 0.00"], "forming": ["Ti–Si 2.50 Å, order 0.89", "H–Cl 1.31 Å, order 0.85"], "other_bonds_between_the_two": ["C–Si 2.62 Å, order 0.15"], "charge_on_the_first_reactants_atoms_e": -0.03}]}], "rates": {"°C": [100, 200, 300, 400], "log10_rate_constant_cm3_per_molecule_and_s": {"ωB97M-V": [-42.0, -36.3, -32.6, -29.9], "PW6B95-D3(BJ)": [-40.5, -35.2, -31.6, -29.1], "PBE0-D3(BJ)": [-38.8, -33.8, -30.5, -28.2], "r²SCAN-D4": [-40.4, -35.0, -31.5, -29.0], "CCSD(T)": [-41.9, -36.3, -32.6, -29.9], "range": [3.2, 2.5, 2.1, 1.7]}, "ωB97M-V_log10_chance_per_collision": [-32.4, -26.8, -23.1, -20.5], "ωB97M-V_limited_at_300_°C_by": "a saddle", "ωB97M-V_tunnelling_factor_at_the_highest_saddle": [1.1, 1.1, 1.0, 1.0]}, "run_times": ["search over shapes, conformers and spins, with the learned potential OrbMol-v2, 4 runs (2 to 11 atoms): 10 to 35 s each on 4 vCPUs (AMD EPYC, Intel Xeon).", "ωB97X-D3(BJ) relaxations and vibrations, and single points in four functionals, in PySCF, 2 runs (8 to 11 atoms): 237 to 1,219 s each on 8 vCPUs (AMD EPYC).", "ωB97X-D3(BJ) relaxations and vibrations, and single points in four functionals, in PySCF, 2 runs (2 to 5 atoms): 8 to 66 s each on 4 vCPUs (AMD EPYC).", "search for a reaction's path, with the learned potential OrbMol-v2, 2 runs (13 atoms): 267 to 378 s each on 16 vCPUs (AMD EPYC).", "ωB97X-D3(BJ) saddle search and vibrations, and single points in four functionals, in PySCF (13 atoms): 3,129 s on 16 vCPUs (Intel Xeon).", "ωB97X-D3(BJ) relaxation of a complex, its vibrations, and single points in four functionals, in PySCF (13 atoms): 1,096 s on 16 vCPUs (Intel Xeon).", "CCSD(T) in a triple-zeta basis, and MP2 in that and a quadruple-zeta one, in PySCF (13 atoms): 5,767 s on 32 vCPUs (Intel Xeon).", "CCSD(T) in a triple-zeta basis, and MP2 in that and a quadruple-zeta one, in PySCF (8 atoms): 796 s on 8 vCPUs (AMD EPYC).", "CCSD(T) in a triple-zeta basis, and MP2 in that and a quadruple-zeta one, in PySCF, 2 runs (2 to 5 atoms): 4 to 63 s each on 4 vCPUs (AMD EPYC).", "CCSD(T) in a triple-zeta basis, and MP2 in that and a quadruple-zeta one, in PySCF (11 atoms): 2,348 s on 16 vCPUs (AMD EPYC)."]}